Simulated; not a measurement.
{"reaction": "Nb(CH3O)5 + BH3 → NbH(CH3O)4 + BH2OCH3", "what": "Exchange of ligands in the gas: CH3O on Nb changes places with H on the B of BH3.", "about": "One reaction of two uncharged molecules in the gas. The first is a precursor for atomic layer or chemical vapour deposition, a fragment of one or the product of its earlier exchanges, and the other a co-reactant, etchant, by-product or radical that it may meet. Such reactions run where doses overlap, and are only analogues of those on a surface. The reaction was listed by rule, so the same pair may react faster in another way, and its molecules may never have been made. Each is taken as a monomer, though some, such as BH3 and many of Al's, dimerise. Formulas show which atoms are joined, and no multiple bonds.", "method": {"program": "PySCF 2.15.1, in Gaussian basis sets with density fitting. Elements beyond Kr have scalar-relativistic core potentials, and lighter ones no relativity.", "search": "The learned potential OrbMol-v2 searched each molecule's shapes, conformers and spins. It sought the path from random guesses with the bonds half made, and by drawing the free molecules together, and followed each saddle down on both sides. Isomers of one complex are taken to interconvert freely.", "structures": "The lowest few forms of each molecule and the lowest path's saddles were relaxed in ωB97X-D3(BJ), in def2-TZVP with def2-SVP on C and H. So were that path's intermediates, and the reactants' complex and the deepest one where the potential binds them by over 34 kJ/mol, in one whole spin. That functional also gave the harmonic vibrations (by finite differences), the dipoles, the Mayer bond orders and the Hirshfeld charges, whose free atoms are spherical, spin-restricted Hartree–Fock ones.", "energies": "Single points on those structures in def2-TZVPD, with no counterpoise correction. ωB97M-V is the main method, and each molecule has the spin that is lowest in it. Open shells are unrestricted, and so is a singlet saddle, pair's complex or molecule with a partly filled d shell, where ωB97X-D3(BJ) finds that lower. Those states were tested for stability only in that functional, from which the others start. The d⁰ molecules of Cr, Ru and Os were tested too, unless a doubt says otherwise, but are taken as open shells only where all four functionals prefer that by 8 kJ/mol or more, since exact exchange favours it. Other singlet molecules are restricted and untested. r²SCAN has no exact exchange, and usually puts barriers too low. Spin–orbit coupling is left out, but for the levels of free O, OH and halogen atoms, which are from separate first-order PBE0 runs in our DFT code.", "thermal_terms": "Ideal gases at 1 bar, of rigid rotors with unscaled harmonic vibrations, each in one conformer. The entropy of modes under about 100 cm⁻¹ is damped by Grimme's formula. All the methods share these terms.", "rates": "Transition-state theory from the free reactants over each saddle, with Eckart's tunnelling. That is in series with their meeting, as hard spheres 5 Å across, and with the products' parting, by detailed balance with such a meeting (or for a single product, with its falling apart at kT/h). They're forward rates, in the limit of high pressure, with any complex in a steady state. An error of 10 kJ/mol changes one eightfold at 300 °C. The shared entropies' error can be tenfold too, and isn't in the spread."}, "known_errors": ["Against measurements on small molecules, ωB97M-V missed three of our five marks. Its reaction enthalpies are off by 7 kJ/mol on average (8%) in 27 cases with no transition metal, which passed, and by 20 (24%) in 14 with one, which missed. Its 16 rates of abstraction are off threefold on average, which passed. Its 12 other rates are off twentyfold, and their changes between like cases by 106%, which missed. The worst are its only two of transition metals: Ti(NMe2)4 with NH3 is ten million times too slow, for no known reason, and Fe(CO)4 with H2, which changes spin, 20,000 times too fast. Its 20 activation energies are off by 7 kJ/mol (42%), which missed. In that order CCSD(T), which lacks that Ti case, is off by 6%, 16%, elevenfold, eightfold and 21%. Four more cases have no calculated rate. Nearly all the rates are of silanes and germanes, and none is of Mo, W, Ru, Rh or Ir, nor of an exchange between centres, a silylation, an addition to an oxo or a transfer of O.", "In 47 random cases with a rate, most of them small, a separate search from other random starts gave one over ten times higher in 1 (2%), by 300,000 times, and over ten times lower in 2.", "DFT refines only the potential's lowest saddle for a stage, unless that fails. "], "molecules": {"Nb(CH3O)5": {"spin": "singlet", "reacting_bonds": ["Nb–O 1.90 Å, order 0.96"], "charges_e": ["Nb +1.00"], "dipole_D": 1.19, "symmetry_number": 1}, "BH3": {"spin": "singlet", "reacting_bonds": ["B–H 1.20 Å, order 0.98"], "charges_e": ["B +0.18"], "dipole_D": 0.0, "symmetry_number": 6}, "NbH(CH3O)4": {"spin": "singlet", "reacting_bonds": ["Nb–H 1.77 Å, order 0.95"], "charges_e": ["Nb +0.90"], "dipole_D": 1.81, "symmetry_number": 1}, "BH2OCH3": {"spin": "singlet", "reacting_bonds": ["B–O 1.34 Å, order 1.38"], "charges_e": ["B +0.19"], "dipole_D": 1.76, "symmetry_number": 1}}, "reaction_enthalpy_at_298_K_kJ_mol": {"ωB97M-V": -40.4, "PW6B95-D3(BJ)": -42.4, "PBE0-D3(BJ)": -42.8, "r²SCAN-D4": -32.7, "range": "10.1 kJ/mol, 26% of their mean size", "signs": "agree"}, "of_which_zero_point_kJ_mol": 7.7, "reaction_entropy_at_298_K_J_mol_K": 20.3, "ωB97M-V_reaction_free_energy_at_1_bar_kJ_mol": {"100 °C": -48.0, "200 °C": -49.8, "300 °C": -51.4, "400 °C": -53.0}, "paths": [{"whole_spin": "singlet", "tries": 88, "path": "The lowest found. A lower one may exist.", "stages": [{"no_barrier": "On the potential the free reactants can fall together into an intermediate with both the old and the new bonds with no barrier. ωB97X-D3(BJ) single points at 25 places on that approach, from +4 to -158 kJ/mol over those molecules in their lowest spins, show none over 4 kJ/mol, though one between two of them wouldn't show, and that functional and basis tend to bind more than ωB97M-V does."}, {"no_barrier": "On the potential the free products can fall together into an intermediate with both the old and the new bonds with no barrier. ωB97X-D3(BJ) single points at 26 places on that approach, from +4 to -118 kJ/mol over those molecules in their lowest spins, show none over 4 kJ/mol, though one between two of them wouldn't show, and that functional and basis tend to bind more than ωB97M-V does."}], "lowest_complexes_found": [{"what": "an intermediate with both the old and the new bonds", "enthalpy_over_the_free_reactants_at_298_K_kJ_mol": {"ωB97M-V": -139.2, "PW6B95-D3(BJ)": -145.2, "PBE0-D3(BJ)": -147.0, "r²SCAN-D4": -144.2, "range": "7.8 kJ/mol, 5% of their mean size", "signs": "agree"}, "entropy_at_298_K_J_mol_K": -171.3, "parting": ["Nb–O 2.12 Å, order 0.41", "B–H 1.28 Å, order 0.65"], "forming": ["Nb–H 2.05 Å, order 0.33", "B–O 1.53 Å, order 0.68"], "other_bonds_between_the_two": ["Nb–B 2.63 Å, order 0.21"], "charge_on_the_first_reactants_atoms_e": 0.27}]}], "rates": {"no_saddle": "The methods enter only by the reaction's free energy, so their agreement says nothing of the rate's error.", "°C": [100, 200, 300, 400], "log10_rate_constant_cm3_per_molecule_and_s": {"hard spheres": [-9.2, -9.2, -9.1, -9.1]}, "ωB97M-V_log10_chance_per_collision": [0.0, 0.0, 0.0, 0.0], "ωB97M-V_limited_at_300_°C_by": "the reactants' meeting, so this is only a ceiling, and the need to line up can make the real rate far lower"}, "run_times": ["search over shapes, conformers and spins, with the learned potential OrbMol-v2 (26 atoms): 207 s on 16 vCPUs (AMD EPYC).", "ωB97X-D3(BJ) relaxations and vibrations, and single points in four functionals, in PySCF (26 atoms): 2,175 s on 16 vCPUs (AMD EPYC).", "search over shapes, conformers and spins, with the learned potential OrbMol-v2, 3 runs (4 to 22 atoms): 12 to 110 s each on 4 vCPUs (AMD EPYC).", "ωB97X-D3(BJ) relaxations and vibrations, and single points in four functionals, in PySCF, 2 runs (4 to 8 atoms): 14 to 82 s each on 4 vCPUs (AMD EPYC).", "ωB97X-D3(BJ) relaxations and vibrations, and single points in four functionals, in PySCF (22 atoms): 2,327 s on 8 vCPUs (Intel Xeon).", "search for a reaction's path, with the learned potential OrbMol-v2 (30 atoms): 1,170 s on 16 vCPUs (AMD EPYC).", "ωB97X-D3(BJ) single points along a path, in PySCF, 2 runs (30 atoms): 799 to 956 s each on 16 vCPUs (AMD EPYC).", "ωB97X-D3(BJ) relaxation of a complex, its vibrations, and single points in four functionals, in PySCF (30 atoms): 4,290 s on 16 vCPUs (AMD EPYC)."]}